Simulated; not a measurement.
{"material": "P4/nmm Ta₂Se(001) on P6₃/mmc CaIn₂P₂(0001)", "family": "metals on semiconductors and insulators", "design": {"substrate": "CaIn2P2", "film": "Ta2Se", "fit": 1}, "method": "One abrupt interface between two stoichiometric slabs in vacuum, at 0 K, with the film strained to the substrate. Indices are on the axes of each space group's standard setting. Each crystal was relaxed beforehand in r²SCAN+rVV10 in VASP. The learned potential PET-MAD ranked its faces and endings, and with D3 chose the arrangement, and but for magnetic metals and some other magnets set the film's thinning and inner displacements and each slab's far face, which DFT holds as they are. r²SCAN+rVV10 in our DFT code (PAW, 480 eV, dipole correction) relaxed up to 6 Å on each side of the interface, and the same atoms of each slab alone, for up to three pairs of endings. The values are those of the pair with the highest work of separation less the cost of its two cuts, which is the potential's less what the bare slabs gain in DFT. Band edges are those of the unstrained bulk crystals in HSE06, plus any spin–orbit shift from r²SCAN in VASP, lined up by the atoms' potentials in each slab's middle, and followed to the interface along any field there.", "check_against_measurements": {"summary": "The barriers were compared with published measurements on 249 pairs, whatever face was measured and with a pair's two barriers related by its measured gap, and were 0.45 eV off for electrons and 0.53 for holes (root mean square), with the largest misses on wide gaps. Their differences between two substrates under one metal beat predicting none, though for electrons only narrowly without the gaps of over 5 eV, but those between two metals on one substrate didn't: they were 0.44 eV off against 0.38, though 70% of those measured at 0.2 eV or more had the right sign. The works were compared with those of 62 pairs, mostly from liquid drops on ceramics or glass and then raised by 28% (the median by which the solid metals' calculated surface energies exceed their liquids' measured surface tensions), and were 0.76 J/m² too high on average, most of all on nitrides, SiC and diamond, and their differences were worse than predicting none (1.04 against 0.54 J/m²). The dipole is unchecked. Where two metals' barriers were calculated to differ by 0.65 eV or more, the measured difference was typically a third of that, so a ranking of metals is the calculation's, and may not hold in real contacts. The 25 electron barriers that were calculated at 0.6 eV or less, with 1.5 eV or more for holes, were 0.5 eV too low on average. About a fifth of the library was added after this comparison: most of its magnets, ordered alloys and semimetals, every crystal of over 24 atoms, and those with Pr, Nd or a noble gas. Eleven electron barriers with those metals, seven of them Cr's, were then 0.77 eV off, or 0.43 without Cr on BN, which was 2.2 eV too low. Three more were stopped unfinished.", "properties": {"electron barrier": {"bar": "missed, with an error in a change of substrate of 0.63 eV, against a bar of 0.40 and 1.31 for predicting no change", "least_change_taken_as_resolved": "0.65 eV"}, "hole barrier": {"bar": "missed, with an error in a change of substrate of 0.80 eV, against a bar of 0.40 and 1.71 for predicting no change", "least_change_taken_as_resolved": "0.8 eV"}}, "failed": {"a barrier's change between two metals on one substrate": "an error of 0.44 eV, against a bar of 0.40 and 0.38 for predicting no change", "work of separation": "an error in a change of 1.04 J/m², against a bar of 0.45 and 0.54 for predicting no change"}}, "known_limit": "Against measurements of liquid metals on crystals with a gap, this method's works of separation did worse than predicting no change. They are those of ideal, clean faces, and can be many times the measured ones, above all on diamond, SiC and nitrides.", "warnings": ["Nothing tests how far the two crystals would react in time, or whether this interface could be grown. Other faces, endings or oxygen contents can give very different values."], "caution": "Some of these results are doubtful; see the notes after them.", "substrate": {"formula": "CaIn2P2", "space_group": "P6_3/mmc", "lattice_lengths_A": [4.036, 4.036, 17.422], "face": "(0001)", "cells_in_the_ending": 1, "outer_planes_before_relaxing": "In, P at 1.2 Å, Ca at 3.0 Å", "on_the_relaxed_bare_face": "each element's outermost atom lies at a depth of 0.0 Å for In, 1.6 Å for P and 3.6 Å for Ca", "hse06_gap_eV": 1.14, "r2scan_rvv10_gap_without_spin_orbit_coupling_eV": 0.86, "spin_orbit_coupling_included": true, "bare_ionisation_energy_eV": 4.58, "bare_electron_affinity_eV": 3.43}, "film": {"formula": "Ta2Se", "space_group": "P4/nmm", "lattice_lengths_A": [3.366, 3.366, 9.98], "face": "(001)", "cells_in_the_ending": 1, "outer_planes_before_relaxing": "Se, Ta at 1.2 Å, Ta at 2.8 Å", "on_the_relaxed_bare_face": "each element's outermost atom lies at a depth of 0.0 Å for Se and 1.2 Å for Ta", "note": "The lattice lengths are the unstrained crystal's, and the bare levels the strained film's.", "bare_work_function_eV": 3.84}, "fit": "6 cells of Ta₂Se(001) on 5 of CaIn₂P₂(0001), with [010] along [1-100], in 70.5 Å² and 147 atoms; the film is strained by +3.8% and −0.1% in the plane and −0.9% along its normal", "values": {"electron_barrier_eV": 0.99, "hole_barrier_eV": 0.15, "work_of_separation_J_per_m2": 0.97, "shortest_distance_across_A": 2.99, "interface_dipole_eV": -0.59}, "standard_errors": {}, "definitions": {"electron_barrier_eV": "The substrate's conduction edge less the Fermi level.", "hole_barrier_eV": "The Fermi level less the substrate's valence edge.", "work_of_separation_J_per_m2": "The energy to part the interface into two relaxed slabs, with the film still strained.", "shortest_distance_across_A": "The shortest distance between an atom of the substrate and one of the film.", "interface_dipole_eV": "How far joining raises the film's levels against the substrate's, from where a common vacuum level puts them."}, "search": ["the learned potential PET-MAD, with D3's dispersion, relaxed 32 placings, and has a work of separation of 0.94 J/m² for this one", "CaIn₂P₂ ends, before relaxing and in one cell of its face, in In, P at 1.2 Å, Ca at 3.0 Å", "Ta₂Se ends, before relaxing and in one cell of its face, in Se, Ta at 1.2 Å, Ta at 2.8 Å"], "other_endings": [], "bonding": "shortest distance across 2.99 Å (Se–In, the film's atom first); contacts within 1.17 times their covalent radii and 0.7 Å of both atoms' shortest: Se–In 5.7 per nm² at 2.99–3.05 Å, Ta–In 4.3 per nm² at 3.26–3.35 Å", "structure": {"cell_A": [[0.0, 6.99, 0.0], [-10.089, -3.495, 0.0], [0.0, 0.0, 56.0]], "symbols": "In P Ca P In In P Ca P In In P Ca P In In P Ca P In In P Ca P In In P Ca P In In P Ca P In In P Ca P In In P Ca P In In P Ca P In In P Ca P In In P Ca P In In P Ca P In In P Ca P In In P Ca P In Se Ta Ta Ta Ta Se Se Ta Ta Ta Ta Se Se Ta Ta Ta Ta Se Se Ta Ta Ta Ta Se Se Ta Ta Ta Ta Se Se Ta Ta Ta Ta Se Se Ta Ta Ta Ta Se Se Ta Ta Ta Ta Se Se Ta Ta Ta Ta Se Se Ta Ta Ta Ta Se Se Ta Ta Ta Ta Se Se Ta Ta Ta Ta Se", "substrate_atoms": 75, "positions_from_the_learned_potential_A": [[-6.05, 1.16, 6.68], [-8.07, 2.33, 7.94], [-8.07, 0.0, 9.67], [-6.05, 1.16, 11.48], [-8.07, 2.33, 12.66], [-8.07, 2.33, 15.44], [-6.05, 1.16, 16.62], [-8.07, -0.0, 18.41], [-8.07, 2.33, 20.19], [-6.05, 1.16, 21.37], [-6.05, 1.16, 24.15], [-8.07, 2.33, 25.33], [-8.06, -0.0, 27.09], [-5.99, 1.15, 28.98], [-8.04, 2.36, 29.87], [-2.02, 1.16, 6.68], [-4.03, 2.33, 7.94], [-4.03, 0.0, 9.67], [-2.02, 1.16, 11.48], [-4.04, 2.33, 12.66], [-4.04, 2.33, 15.44], [-2.02, 1.16, 16.62], [-4.04, -0.0, 18.41], [-4.04, 2.33, 20.19], [-2.02, 1.16, 21.37], [-2.02, 1.16, 24.15], [-4.04, 2.33, 25.33], [-4.05, -0.0, 27.11], [-1.97, 1.19, 28.81], [-3.88, 2.29, 30.21], [-4.04, 4.66, 6.68], [-6.05, -1.16, 7.94], [-6.05, 3.5, 9.67], [-4.04, 4.66, 11.48], [-6.05, -1.16, 12.66], [-6.05, -1.16, 15.44], [-4.04, 4.66, 16.62], [-6.05, 3.49, 18.41], [-6.05, -1.16, 20.19], [-4.04, 4.66, 21.37], [-4.04, 4.66, 24.15], [-6.05, -1.16, 25.33], [-6.04, 3.49, 27.11], [-4.1, 4.65, 28.98], [-6.21, -1.2, 30.21], [-8.07, -2.33, 6.68], [-10.09, -1.16, 7.94], [-10.09, -3.49, 9.67], [-8.07, -2.33, 11.48], [0.0, 2.33, 12.66], [0.0, 2.33, 15.44], [-8.07, -2.33, 16.62], [0.0, 0.0, 18.41], [0.0, 2.33, 20.19], [-8.07, -2.33, 21.37], [-8.07, -2.33, 24.15], [0.0, 2.33, 25.33], [-0.0, 6.99, 27.06], [-8.11, -2.31, 28.8], [-10.09, -1.24, 30.22], [-0.0, 4.66, 6.68], [-2.02, 5.83, 7.94], [-2.02, 3.5, 9.67], [0.0, 4.66, 11.48], [-2.02, 5.82, 12.66], [-2.02, 5.82, 15.44], [0.0, 4.66, 16.62], [-2.02, 3.49, 18.41], [-2.02, 5.82, 20.19], [0.0, 4.66, 21.37], [0.0, 4.66, 24.15], [-2.02, 5.82, 25.33], [-2.03, 3.49, 27.09], [-10.09, 1.12, 28.94], [-2.05, 5.85, 29.87], [-10.08, -1.36, 49.32], [-1.68, 0.38, 48.14], [-10.08, -1.36, 46.56], [-1.67, 0.39, 45.05], [-10.08, -1.36, 43.45], [-1.67, 0.39, 42.26], [-10.08, -1.36, 39.47], [-1.67, 0.39, 38.28], [-10.08, -1.36, 36.67], [-1.67, 0.4, 35.17], [-10.08, -1.35, 33.37], [-1.68, 0.33, 32.42], [-10.08, 2.13, 49.32], [-1.68, 3.88, 48.14], [-10.08, 2.14, 46.56], [-1.67, 3.88, 45.05], [-10.08, 2.13, 43.45], [-1.67, 3.88, 42.26], [-10.08, 2.13, 39.47], [-1.67, 3.88, 38.28], [-10.08, 2.13, 36.67], [-1.66, 3.87, 35.17], [-10.08, 2.13, 33.64], [-1.7, 3.96, 32.39], [-3.36, 2.13, 49.32], [-5.04, 0.38, 48.14], [-3.35, 2.14, 46.56], [-5.04, 0.39, 45.05], [-3.35, 2.13, 43.45], [-5.04, 0.39, 42.26], [-3.35, 2.13, 39.47], [-5.04, 0.39, 38.28], [-3.35, 2.13, 36.67], [-5.04, 0.39, 35.2], [-3.3, 2.15, 33.48], [-5.01, 0.4, 32.49], [-3.36, 5.63, 49.32], [-5.04, 3.88, 48.14], [-3.35, 5.63, 46.56], [-5.04, 3.88, 45.05], [-3.35, 5.63, 43.45], [-5.04, 3.88, 42.26], [-3.35, 5.63, 39.47], [-5.04, 3.88, 38.28], [-3.35, 5.63, 36.67], [-5.04, 3.88, 35.2], [-3.39, 5.62, 33.64], [-5.06, 3.89, 32.49], [-6.72, 2.13, 49.32], [-8.4, 0.38, 48.14], [-6.72, 2.14, 46.56], [-8.4, 0.39, 45.05], [-6.72, 2.13, 43.45], [-8.4, 0.39, 42.26], [-6.72, 2.13, 39.47], [-8.4, 0.39, 38.28], [-6.72, 2.13, 36.67], [-8.4, 0.37, 35.17], [-6.69, 2.13, 33.64], [-8.38, 0.47, 32.39], [-6.72, -1.36, 49.32], [-8.4, 3.88, 48.14], [-6.72, -1.36, 46.56], [-8.4, 3.88, 45.05], [-6.72, -1.36, 43.45], [-8.4, 3.88, 42.26], [-6.72, -1.36, 39.47], [-8.4, 3.88, 38.28], [-6.72, -1.36, 36.67], [-8.4, 3.9, 35.17], [-6.77, -1.35, 33.48], [-8.39, 3.82, 32.42]], "relaxed_positions_A": [[-6.05, 1.16, 6.68], [-8.07, 2.33, 7.94], [-8.07, 0.0, 9.67], [-6.05, 1.16, 11.48], [-8.07, 2.33, 12.66], [-8.07, 2.33, 15.44], [-6.05, 1.16, 16.62], [-8.07, 0.0, 18.41], [-8.07, 2.33, 20.19], [-6.05, 1.16, 21.37], [-6.05, 1.16, 24.15], [-8.07, 2.33, 25.33], [-8.06, -0.0, 27.12], [-5.96, 1.14, 28.95], [-7.97, 2.33, 29.93], [-2.02, 1.16, 6.68], [-4.03, 2.33, 7.94], [-4.03, 0.0, 9.67], [-2.02, 1.16, 11.48], [-4.04, 2.33, 12.66], [-4.04, 2.33, 15.44], [-2.02, 1.16, 16.62], [-4.04, 0.0, 18.41], [-4.04, 2.33, 20.19], [-2.02, 1.16, 21.37], [-2.02, 1.16, 24.15], [-4.04, 2.33, 25.33], [-4.04, -0.01, 27.1], [-1.97, 1.16, 28.82], [-3.85, 2.3, 30.18], [-4.04, 4.66, 6.68], [-6.05, -1.16, 7.94], [-6.05, 3.5, 9.67], [-4.04, 4.66, 11.48], [-6.05, -1.16, 12.66], [-6.05, -1.16, 15.44], [-4.04, 4.66, 16.62], [-6.05, 3.49, 18.41], [-6.05, -1.16, 20.19], [-4.04, 4.66, 21.37], [-4.04, 4.66, 24.15], [-6.05, -1.16, 25.33], [-6.05, 3.48, 27.1], [-4.14, 4.63, 28.94], [-6.23, -1.2, 30.19], [-8.07, -2.33, 6.68], [-10.09, -1.16, 7.94], [-10.09, -3.49, 9.67], [-8.07, -2.33, 11.48], [0.0, 2.33, 12.66], [0.0, 2.33, 15.44], [-8.07, -2.33, 16.62], [0.0, 0.0, 18.41], [0.0, 2.33, 20.19], [-8.07, -2.33, 21.37], [-8.07, -2.33, 24.15], [0.0, 2.33, 25.33], [-0.0, 6.97, 27.08], [-8.12, -2.33, 28.82], [-10.09, -1.24, 30.22], [-0.0, 4.66, 6.68], [-2.02, 5.83, 7.94], [-2.02, 3.5, 9.67], [0.0, 4.66, 11.48], [-2.02, 5.82, 12.66], [-2.02, 5.82, 15.44], [0.0, 4.66, 16.62], [-2.02, 3.49, 18.41], [-2.02, 5.82, 20.19], [0.0, 4.66, 21.37], [0.0, 4.66, 24.15], [-2.02, 5.82, 25.33], [-2.03, 3.49, 27.12], [-10.09, 1.15, 29.0], [-2.14, 5.82, 29.95], [-10.08, -1.28, 49.33], [-1.67, 0.46, 48.15], [-10.08, -1.28, 46.57], [-1.67, 0.46, 45.06], [-10.08, -1.28, 43.46], [-1.67, 0.46, 42.27], [-10.08, -1.28, 39.48], [-1.67, 0.46, 38.29], [-10.08, -1.28, 36.69], [-1.67, 0.48, 35.2], [-10.07, -1.29, 33.49], [-1.66, 0.43, 32.43], [-10.08, 2.21, 49.33], [-1.67, 3.95, 48.15], [-10.08, 2.21, 46.57], [-1.67, 3.96, 45.06], [-10.08, 2.21, 43.46], [-1.67, 3.96, 42.27], [-10.08, 2.21, 39.48], [-1.67, 3.96, 38.29], [-10.08, 2.21, 36.69], [-1.67, 3.94, 35.19], [-10.08, 2.2, 33.63], [-1.67, 3.99, 32.41], [-3.35, 2.21, 49.33], [-5.04, 0.46, 48.15], [-3.35, 2.21, 46.57], [-5.03, 0.46, 45.06], [-3.35, 2.21, 43.46], [-5.03, 0.46, 42.27], [-3.35, 2.21, 39.48], [-5.03, 0.46, 38.29], [-3.35, 2.21, 36.69], [-5.03, 0.46, 35.2], [-3.31, 2.21, 33.48], [-5.02, 0.46, 32.44], [-3.35, 5.71, 49.33], [-5.04, 3.95, 48.15], [-3.35, 5.71, 46.57], [-5.03, 3.96, 45.06], [-3.35, 5.71, 43.46], [-5.03, 3.96, 42.27], [-3.35, 5.71, 39.48], [-5.03, 3.96, 38.29], [-3.35, 5.71, 36.69], [-5.04, 3.96, 35.2], [-3.37, 5.69, 33.56], [-5.04, 3.96, 32.44], [-6.72, 2.21, 49.33], [-8.4, 0.46, 48.15], [-6.71, 2.21, 46.57], [-8.4, 0.46, 45.06], [-6.71, 2.21, 43.46], [-8.4, 0.46, 42.27], [-6.71, 2.21, 39.48], [-8.4, 0.46, 38.29], [-6.71, 2.21, 36.69], [-8.39, 0.45, 35.19], [-6.69, 2.2, 33.57], [-8.39, 0.5, 32.4], [-6.72, -1.28, 49.33], [-8.4, 3.95, 48.15], [-6.71, -1.28, 46.57], [-8.4, 3.96, 45.06], [-6.71, -1.28, 43.46], [-8.4, 3.96, 42.27], [-6.71, -1.28, 39.48], [-8.4, 3.96, 38.29], [-6.71, -1.28, 36.69], [-8.39, 3.97, 35.2], [-6.75, -1.29, 33.48], [-8.39, 3.92, 32.43]], "largest_force_eV_per_A": 0.071}, "notes_on_the_results": {"warnings": ["The slab of CaIn₂P₂ carries a field, by which its levels are put 0.17 eV lower at the interface than in its middle. The values are less sure for that.", "Alone, the slab of CaIn₂P₂ has states deep in its gap, as a face that isn't fully reconstructed does. Its bare levels, the dipole and the work may therefore be far from a real surface's, and so may the line-up where the crystals hardly bond."]}, "run_times": ["structure search with the learned potential PET-MAD and D3 (147 atoms): 137 s on 16 vCPUs (AMD EPYC).", "r²SCAN+rVV10 potentials and edges of a bulk crystal in our DFT code (10 atoms): 14 s on 16 vCPUs (Intel Xeon).", "HSE06 band edges of a bulk crystal in our DFT code (10 atoms): 13 s on 16 vCPUs (Intel Xeon).", "r²SCAN+rVV10 relaxation of a slab in our DFT code, 3 runs (72 to 147 atoms): 98 to 1,558 s each on 16 vCPUs (Intel Xeon).", "r²SCAN+rVV10 single point of a slab in our DFT code (147 atoms): 356 s on 60 vCPUs (Intel Xeon).", "r²SCAN+rVV10 single point of a slab in our DFT code, 2 runs (72 to 75 atoms): 127 to 279 s each on 16 vCPUs (Intel Xeon)."]}